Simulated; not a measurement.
{"reaction": "HfI4 + cyclo[CH2SiH2CH2SiH2] → Hf(CH2SiH2CH2SiH2I)I3", "site": "cyclo[CH2SiH2CH2SiH2] stands for a carbosilane ring of two Si. The surface is a low-k SiOCH.", "what": "Exchange, which opens the ring. It breaks Hf–I and Si–C, and makes Hf–C and Si–I.", "about": "In area-selective deposition, unwanted growth often starts at a few sites or flaws of the surface that should stay bare. This is one first reaction at such a site, of a precursor, a fragment of one, an inhibitor, a co-reactant or a by-product. The second reactant is a small molecule that stands for one site of a surface, and its other groups only cap the bonds that would go on into the solid. It's free in the gas, so it lacks the solid's stiffness, crowding and neighbouring sites, and a cap that bends round and binds can set a value or a trend. Each molecule is taken as a monomer, though some dimerise, as many of Al's do. The entropies and rates are those of two free molecules, so they don't give a chance of sticking to a surface. The reaction was listed by rule, so the same pair may react faster in another way, and its molecules may never have been made. A complex may be held by a cap, and needn't be the lowest. Formulas show which atoms were joined at the start, and no multiple bonds.", "method": {"program": "PySCF 2.15.1, in Gaussian basis sets with density fitting. Elements beyond Kr have scalar-relativistic core potentials, and lighter ones no relativity.", "search": "The learned potential OrbMol-v2 searched each molecule's shapes, conformers and spins. It sought the path from random guesses with the bonds half made, and by drawing the free molecules together, and followed each saddle down on both sides. Isomers of one complex are taken to interconvert freely.", "structures": "The lowest few forms of each molecule and the lowest path's saddles were relaxed in ωB97X-D3(BJ), in def2-TZVP with def2-SVP on C and H. So were that path's intermediates, and the reactants' complex and the deepest one where the potential binds them by over 34 kJ/mol, in one whole spin. That functional also gave the harmonic vibrations (by finite differences), the dipoles, the Mayer bond orders and the Hirshfeld charges, whose free atoms are spherical, spin-restricted Hartree–Fock ones.", "energies": "Single points on those structures in def2-TZVPD, with no counterpoise correction. ωB97M-V is the main method, and each molecule has the spin that is lowest in it. Open shells are unrestricted, and so is a singlet saddle, pair's complex or molecule with a partly filled d shell, where ωB97X-D3(BJ) finds that lower. Those states were tested for stability only in that functional, from which the others start. The d⁰ molecules of Cr, Ru and Os were tested too, unless a doubt says otherwise, but are taken as open shells only where all four functionals prefer that by 8 kJ/mol or more, since exact exchange favours it. Other singlet molecules are restricted and untested. r²SCAN has no exact exchange, and usually puts barriers too low. Spin–orbit coupling is left out, but for the levels of free O, OH and halogen atoms, which are from separate first-order PBE0 runs in our DFT code.", "thermal_terms": "Ideal gases at 1 bar, of rigid rotors with unscaled harmonic vibrations, each in one conformer. The entropy of modes under about 100 cm⁻¹ is damped by Grimme's formula. All the methods share these terms.", "rates": "Transition-state theory from the free reactants over each saddle, with Eckart's tunnelling. That is in series with their meeting, as hard spheres 5 Å across, and with the products' parting, by detailed balance with such a meeting (or for a single product, with its falling apart at kT/h). They're forward rates, in the limit of high pressure, with any complex in a steady state. An error of 10 kJ/mol changes one eightfold at 300 °C. The shared entropies' error can be tenfold too, and isn't in the spread."}, "known_errors": ["Against measurements on small molecules, ωB97M-V missed three of our five marks. Its reaction enthalpies are off by 7 kJ/mol on average (8%) in 27 cases with no transition metal, which passed, and by 20 (24%) in 14 with one, which missed. Its 16 rates of abstraction are off threefold on average, which passed. Its 12 other rates are off twentyfold, and their changes between like cases by 106%, which missed. The worst are its only two of transition metals: Ti(NMe2)4 with NH3 is ten million times too slow, for no known reason, and Fe(CO)4 with H2, which changes spin, 20,000 times too fast. Its 20 activation energies are off by 7 kJ/mol (42%), which missed. In that order CCSD(T), which lacks that Ti case, is off by 6%, 16%, elevenfold, eightfold and 21%. Four more cases have no calculated rate. Nearly all the rates are of silanes and germanes, and none is of Mo, W, Ru, Rh or Ir, nor of an exchange between centres, a silylation, an addition to an oxo or a transfer of O.", "In 47 random cases with a rate, most of them small, a separate search from other random starts gave one over ten times higher in 1 (2%), by 300,000 times, and over ten times lower in 2.", "DFT refines only the potential's lowest saddle for a stage, unless that fails. ", "No site's model was checked against a measurement on a surface. So a small difference between two sites may be chance."], "molecules": {"HfI4": {"spin": "singlet", "reacting_bonds": ["Hf–I 2.64 Å, order 1.26"], "charges_e": ["Hf +0.39"], "dipole_D": 0.0, "symmetry_number": 12}, "cyclo[CH2SiH2CH2SiH2]": {"spin": "singlet", "reacting_bonds": ["Si–C 1.89 Å, order 1.03"], "charges_e": ["Si +0.34"], "dipole_D": 0.4, "symmetry_number": 2}, "Hf(CH2SiH2CH2SiH2I)I3": {"spin": "singlet", "reacting_bonds": ["Hf–C 2.19 Å, order 1.03", "Si–I 2.47 Å, order 0.99"], "charges_e": ["Hf +0.43", "Si +0.32"], "dipole_D": 5.36, "symmetry_number": 1}}, "the_parted_bond_in_the_product": "Hf–I 3.05 Å, order 0.40", "reaction_enthalpy_at_298_K_kJ_mol": {"ωB97M-V": -20.1, "PW6B95-D3(BJ)": -16.0, "PBE0-D3(BJ)": -20.3, "r²SCAN-D4": -3.7, "range": "16.6 kJ/mol, 110% of their mean size", "signs": "agree"}, "of_which_zero_point_kJ_mol": 3.6, "reaction_entropy_at_298_K_J_mol_K": -158.0, "ωB97M-V_reaction_free_energy_at_1_bar_kJ_mol": {"100 °C": 39.5, "200 °C": 56.2, "300 °C": 72.7, "400 °C": 89.1}, "paths": [{"whole_spin": "singlet", "tries": 128, "path": "The lowest found. A lower one may exist.", "stages": [{"imaginary_mode_cm-1": "155i", "enthalpy_over_the_free_reactants_at_298_K_kJ_mol": {"ωB97M-V": 88.9, "PW6B95-D3(BJ)": 70.4, "PBE0-D3(BJ)": 75.2, "r²SCAN-D4": 96.6, "range": "26.2 kJ/mol, 32% of their mean size", "signs": "agree"}, "of_which_zero_point_kJ_mol": 5.9, "entropy_at_298_K_J_mol_K": -181.0, "parting": ["Hf–I 2.88 Å, order 0.63", "Si–C 2.18 Å, order 0.57"], "forming": ["Hf–C 2.37 Å, order 0.56", "Si–I 2.67 Å, order 0.70"], "other_bonds_between_the_two": ["Hf–Si 2.82 Å, order 0.31", "Hf–H 2.14 Å, order 0.23"], "charge_on_the_first_reactants_atoms_e": -0.08, "structure_Å": "Hf 0.00 0.00 0.00; I -0.27 -2.59 0.57; I -1.69 0.42 -2.06; I 1.47 0.78 2.35; I 2.28 0.17 -1.39; C -1.73 3.54 1.58; H -1.57 4.56 1.96; H -2.32 3.57 0.65; Si -2.40 2.17 2.63; H -1.80 2.17 3.99; H -3.87 2.00 2.72; C -1.57 0.88 1.54; H -2.34 0.71 0.76; H -1.38 -0.05 2.09; Si -0.19 2.53 1.22; H 0.94 3.48 1.44; H 0.11 2.13 -0.22"}]}], "rates": {"°C": [100, 200, 300, 400], "log10_rate_constant_cm3_per_molecule_and_s": {"ωB97M-V": [-28.4, -25.6, -23.7, -22.4], "PW6B95-D3(BJ)": [-25.8, -23.5, -22.0, -21.0], "PBE0-D3(BJ)": [-26.4, -24.1, -22.5, -21.4], "r²SCAN-D4": [-29.4, -26.4, -24.4, -23.0], "range": [3.6, 2.9, 2.4, 2.0]}, "ωB97M-V_log10_chance_per_collision": [-18.8, -16.0, -14.2, -12.9], "ωB97M-V_limited_at_300_°C_by": "a saddle", "ωB97M-V_tunnelling_factor_at_the_highest_saddle": [1.0, 1.0, 1.0, 1.0]}, "doubts": ["Some of these results are doubtful; see the notes after them."], "notes_on_the_results": {"doubts": ["In the product the new group has bent back and binds the metal again (Hf–I 3.05 Å, order 0.40), which lowers its enthalpy and entropy. A surface may not allow that, unless it's by a neighbouring group of the site itself.", "The highest saddle is also held by another of the model's groups (Hf–H 2.14 Å, order 0.23). Unless that is a neighbouring group of the site itself, a surface may not offer it, so the saddle may lie too low.", "In the product the parted bond is only 0.41 Å longer than it was, so some of it remains, as a bridge or as in a σ complex."]}, "run_times": ["search over shapes, conformers and spins, with the learned potential OrbMol-v2, 3 runs (5 to 17 atoms): 14 to 111 s each on 4 vCPUs (AMD EPYC).", "ωB97X-D3(BJ) relaxations and vibrations, and single points in four functionals, in PySCF (5 atoms): 308 s on 8 vCPUs (AMD EPYC).", "ωB97X-D3(BJ) relaxations and vibrations, and single points in four functionals, in PySCF (12 atoms): 348 s on 4 vCPUs (AMD EPYC).", "ωB97X-D3(BJ) relaxations and vibrations, and single points in four functionals, in PySCF (17 atoms): 3,269 s on 16 vCPUs (AMD EPYC).", "search for a reaction's path, with the learned potential OrbMol-v2, 2 runs (17 atoms): 220 to 362 s each on 16 vCPUs (AMD EPYC, Intel Xeon).", "ωB97X-D3(BJ) saddle search and vibrations, and single points in four functionals, in PySCF (17 atoms): 2,132 s on 16 vCPUs (AMD EPYC)."]}